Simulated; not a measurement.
{"formula": "FrNa2TaSe4", "space_group": "I-42m", "property": "Bader charges", "method": {"name": "r²SCAN+rVV10, with Bader's analysis of the density", "program": "our DFT code", "known_error": "In our tests on over 100 crystals, our DFT code's and VASP's mean charges of an element differed by 0.01 e in the median, and by about 0.3 e at most, in perchlorates, where our DFT code's match a calculation with all the electrons."}, "notes": ["A Bader charge is not an oxidation state: in a salt it's usually smaller, and in an alloy it also counts how the atoms share the space.", "Our own script averages the atoms' charges, and gives any maximum of the density on a bond between two like atoms of a non-metal or metalloid to those atoms.", "The values leave out spin–orbit coupling.", "The remaining notes are on the crystal's structure and ground state.", "Nearly all the compounds of Fr from which the hull is built are copies of like elements' compounds, so a missing competing phase is likelier than usual.", "The gap in r²SCAN+rVV10 is typically 20 to 30% too narrow, by our tests."], "structure": {"cell": {"a": 7.566, "c": 9.255}, "sites": [["Fr", "2a", 0, 0, 0], ["Na", "4d", 0, 0.5, 0.25], ["Ta", "2b", 0, 0, 0.5], ["Se", "8i", 0.1834, 0.1834, 0.3506]], "relaxed_in": "r²SCAN+rVV10", "starting_structure": "a guess, made by putting other elements into another crystal's structure, with its cell estimated from like compounds, by learned potentials and a fit to DFT's volumes"}, "values": {"mean_charges_e": {"Fr": 0.79, "Na": 0.86, "Ta": 1.89, "Se": -1.1}, "mean_basin_volumes_Å3": {"Fr": 42.6, "Na": 11.4, "Ta": 16.2, "Se": 45.1}}, "ground_state": {"method": "r²SCAN+rVV10", "program": "our DFT code", "energy_above_hull_meV_per_atom": 30, "magnetic_order": "none"}, "run_times": {"this_property": ["Our DFT code, r²SCAN+rVV10 single point with Bader charges (8 atoms, 144 k-points): 50 s on 4 vCPUs (Intel Xeon)."]}}